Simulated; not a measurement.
{"reaction": "ScCl3 + GeH3 → ScCl2 + GeH3Cl", "what": "Abstraction in the gas: GeH3 takes Cl from Sc.", "about": "One reaction of two uncharged molecules in the gas. The first is a precursor for atomic layer or chemical vapour deposition, a fragment of one or the product of its earlier exchanges, and the other a co-reactant, etchant, by-product or radical that it may meet. Such reactions run where doses overlap, and are only analogues of those on a surface. The reaction was listed by rule, so the same pair may react faster in another way, and its molecules may never have been made. Each is taken as a monomer, though some, such as BH3 and many of Al's, dimerise. Formulas show which atoms are joined, and no multiple bonds.", "method": {"program": "PySCF 2.15.1, in Gaussian basis sets with density fitting. Elements beyond Kr have scalar-relativistic core potentials, and lighter ones no relativity.", "search": "The learned potential OrbMol-v2 searched each molecule's shapes, conformers and spins. It sought the path from random guesses with the bonds half made, and by drawing the free molecules together, and followed each saddle down on both sides. Isomers of one complex are taken to interconvert freely.", "structures": "The lowest few forms of each molecule and the lowest path's saddles were relaxed in ωB97X-D3(BJ), in def2-TZVP with def2-SVP on C and H. So were that path's intermediates, and the reactants' complex and the deepest one where the potential binds them by over 34 kJ/mol, in one whole spin. That functional also gave the harmonic vibrations (by finite differences), the dipoles, the Mayer bond orders and the Hirshfeld charges, whose free atoms are spherical, spin-restricted Hartree–Fock ones.", "energies": "Single points on those structures in def2-TZVPD, with no counterpoise correction. ωB97M-V is the main method, and each molecule has the spin that is lowest in it. Open shells are unrestricted, and so is a singlet saddle, pair's complex or molecule with a partly filled d shell, where ωB97X-D3(BJ) finds that lower. Those states were tested for stability only in that functional, from which the others start. The d⁰ molecules of Cr, Ru and Os were tested too, unless a doubt says otherwise, but are taken as open shells only where all four functionals prefer that by 8 kJ/mol or more, since exact exchange favours it. Other singlet molecules are restricted and untested. r²SCAN has no exact exchange, and usually puts barriers too low. Spin–orbit coupling is left out, but for the levels of free O, OH and halogen atoms, which are from separate first-order PBE0 runs in our DFT code.", "CCSD(T)": "On restricted Hartree–Fock orbitals with a frozen core, in def2-TZVPP, plus MP2's change on going to def2-QZVPP. It isn't extrapolated to a complete basis. Transition metals' outer s and p shells, and the d shells of Ga to Br and In to I, are correlated in these valence bases with no counterpoise correction, which overbinds their saddles and complexes (by up to 26 kJ/mol, or 39%, in a few tests in MP2).", "thermal_terms": "Ideal gases at 1 bar, of rigid rotors with unscaled harmonic vibrations, each in one conformer. The entropy of modes under about 100 cm⁻¹ is damped by Grimme's formula. All the methods share these terms.", "rates": "Transition-state theory from the free reactants over each saddle, with Eckart's tunnelling. That is in series with their meeting, as hard spheres 5 Å across, and with the products' parting, by detailed balance with such a meeting (or for a single product, with its falling apart at kT/h). They're forward rates, in the limit of high pressure, with any complex in a steady state. An error of 10 kJ/mol changes one eightfold at 300 °C. The shared entropies' error can be tenfold too, and isn't in the spread."}, "known_errors": ["Against measurements on small molecules, ωB97M-V missed three of our five marks. Its reaction enthalpies are off by 7 kJ/mol on average (8%) in 27 cases with no transition metal, which passed, and by 20 (24%) in 14 with one, which missed. Its 16 rates of abstraction are off threefold on average, which passed. Its 12 other rates are off twentyfold, and their changes between like cases by 106%, which missed. The worst are its only two of transition metals: Ti(NMe2)4 with NH3 is ten million times too slow, for no known reason, and Fe(CO)4 with H2, which changes spin, 20,000 times too fast. Its 20 activation energies are off by 7 kJ/mol (42%), which missed. In that order CCSD(T), which lacks that Ti case, is off by 6%, 16%, elevenfold, eightfold and 21%. Four more cases have no calculated rate. Nearly all the rates are of silanes and germanes, and none is of Mo, W, Ru, Rh or Ir, nor of an exchange between centres, a silylation, an addition to an oxo or a transfer of O.", "In 47 random cases with a rate, most of them small, a separate search from other random starts gave one over ten times higher in 1 (2%), by 300,000 times, and over ten times lower in 2.", "DFT refines only the potential's lowest saddle for a stage, unless that fails. "], "molecules": {"ScCl3": {"spin": "singlet", "reacting_bonds": ["Sc–Cl 2.27 Å, order 1.09"], "charges_e": ["Sc +0.70"], "dipole_D": 0.01, "symmetry_number": 6}, "GeH3": {"spin": "doublet", "dipole_D": 0.02, "symmetry_number": 3}, "ScCl2": {"spin": "doublet", "charges_e": ["Sc +0.66"], "dipole_D": 0.02, "symmetry_number": 2}, "GeH3Cl": {"spin": "singlet", "reacting_bonds": ["Ge–Cl 2.15 Å, order 1.01"], "charges_e": ["Ge +0.33"], "dipole_D": 2.04, "symmetry_number": 3}}, "reaction_enthalpy_at_298_K_kJ_mol": {"ωB97M-V": 78.5, "PW6B95-D3(BJ)": 87.2, "PBE0-D3(BJ)": 93.1, "r²SCAN-D4": 109.0, "CCSD(T)": 109.2, "range": "30.7 kJ/mol, 32% of their mean size", "signs": "agree"}, "of_which_zero_point_kJ_mol": 7.5, "reaction_entropy_at_298_K_J_mol_K": -8.0, "ωB97M-V_reaction_free_energy_at_1_bar_kJ_mol": {"100 °C": 81.5, "200 °C": 82.4, "300 °C": 83.4, "400 °C": 84.3}, "paths": [{"whole_spin": "doublet", "tries": 336, "path": "The lowest found. A lower one may exist.", "stages": [{"saddle_between": "the reactants' complex and the products' complex, by descents in DFT", "imaginary_mode_cm-1": "124i", "enthalpy_over_the_free_reactants_at_298_K_kJ_mol": {"ωB97M-V": 5.6, "PW6B95-D3(BJ)": 1.4, "PBE0-D3(BJ)": 0.5, "r²SCAN-D4": 9.1, "CCSD(T)": 18.0, "range": "17.5 kJ/mol, of values near zero", "signs": "too near zero to tell"}, "of_which_zero_point_kJ_mol": 8.5, "entropy_at_298_K_J_mol_K": -147.2, "parting": ["Sc–Cl 2.50 Å, order 0.48"], "forming": ["Ge–Cl 2.29 Å, order 0.67"], "other_bonds_between_the_two": ["Sc–Ge 3.07 Å, order 0.27"], "charge_on_the_first_reactants_atoms_e": -0.3, "spin_on_them": 0.83, "structure_Å": "Sc 0.00 0.00 0.00; Cl 1.27 -1.72 1.30; Cl -2.07 -0.79 -0.72; Cl 0.84 2.14 0.32; Ge -0.09 -0.88 2.94; H -1.53 -1.22 2.58; H 0.25 0.59 3.14; H 0.46 -1.77 4.06"}], "lowest_complexes_found": [{"what": "the reactants' complex", "enthalpy_over_the_free_reactants_at_298_K_kJ_mol": {"ωB97M-V": -41.6, "PW6B95-D3(BJ)": -51.0, "PBE0-D3(BJ)": -51.8, "r²SCAN-D4": -50.3, "range": "10.2 kJ/mol, 21% of their mean size", "signs": "agree"}, "entropy_at_298_K_J_mol_K": -128.5, "parting": ["Sc–Cl 2.29 Å, order 1.05"], "forming": ["Ge–Cl 3.64 Å, order 0.00"], "other_bonds_between_the_two": ["Sc–Ge 2.90 Å, order 0.44"], "charge_on_the_first_reactants_atoms_e": -0.24, "spin_on_them": 0.33}]}], "rates": {"°C": [100, 200, 300, 400], "log10_rate_constant_cm3_per_molecule_and_s": {"ωB97M-V": [-20.9, -18.6, -17.0, -16.0], "PW6B95-D3(BJ)": [-22.2, -19.5, -17.8, -16.6], "PBE0-D3(BJ)": [-23.0, -20.2, -18.4, -17.1], "r²SCAN-D4": [-25.2, -22.0, -19.8, -18.3], "CCSD(T)": [-25.2, -22.0, -19.8, -18.3], "range": [4.3, 3.4, 2.8, 2.3]}, "ωB97M-V_log10_chance_per_collision": [-11.4, -9.1, -7.6, -6.6], "ωB97M-V_limited_at_300_°C_by": "the products' parting, so this is only a ceiling, and the need to line up can make the real rate far lower", "ωB97M-V_tunnelling_factor_at_the_highest_saddle": [1.0, 1.0, 1.0, 1.0]}, "doubts": ["Some of these results are doubtful; see the notes after them."], "notes_on_the_results": {"doubts": ["Its highest saddle lies below the free reactants in electronic energy, where transition-state theory overstates the rate. No barrier was sought on the way into the complex before it."]}, "run_times": ["search over shapes, conformers and spins, with the learned potential OrbMol-v2, 4 runs (3 to 5 atoms): 11 to 13 s each on 4 vCPUs (AMD EPYC, Intel Xeon).", "ωB97X-D3(BJ) relaxations and vibrations, and single points in four functionals, in PySCF (4 atoms): 77 s on 8 vCPUs (AMD EPYC).", "ωB97X-D3(BJ) relaxations and vibrations, and single points in four functionals, in PySCF, 2 runs (4 to 5 atoms): 32 to 82 s each on 4 vCPUs (AMD EPYC).", "ωB97X-D3(BJ) relaxations and vibrations, and single points in four functionals, in PySCF (3 atoms): 161 s on 16 vCPUs (AMD EPYC).", "search for a reaction's path, with the learned potential OrbMol-v2, 2 runs (8 atoms): 170 to 351 s each on 16 vCPUs (AMD EPYC).", "ωB97X-D3(BJ) saddle search and vibrations, and single points in four functionals, in PySCF (8 atoms): 1,422 s on 8 vCPUs (AMD EPYC).", "ωB97X-D3(BJ) relaxation of a complex, its vibrations, and single points in four functionals, in PySCF (8 atoms): 962 s on 8 vCPUs (Intel Xeon).", "CCSD(T) in a triple-zeta basis, and MP2 in that and a quadruple-zeta one, in PySCF (8 atoms): 3,870 s on 16 vCPUs (AMD EPYC).", "CCSD(T) in a triple-zeta basis, and MP2 in that and a quadruple-zeta one, in PySCF (4 atoms): 182 s on 8 vCPUs (AMD EPYC).", "CCSD(T) in a triple-zeta basis, and MP2 in that and a quadruple-zeta one, in PySCF, 3 runs (3 to 5 atoms): 41 to 361 s each on 4 vCPUs (AMD EPYC)."]}